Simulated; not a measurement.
{"material": "Pm-3m YMg(100) on Fm-3m MnS(100)", "family": "metals on semiconductors and insulators", "design": {"substrate": "MnS", "film": "YMg", "fit": 1}, "method": "One abrupt interface between two stoichiometric slabs in vacuum, at 0 K, with the film strained to the substrate. Indices are on the axes of each space group's standard setting. Each crystal was relaxed beforehand in r²SCAN+rVV10 in VASP. The learned potential PET-MAD ranked its faces and endings, and with D3 chose the arrangement, and but for magnetic metals and some other magnets set the film's thinning and inner displacements and each slab's far face, which DFT holds as they are. r²SCAN+rVV10 in our DFT code (PAW, 480 eV, dipole correction) relaxed up to 6 Å on each side of the interface, and the same atoms of each slab alone, for up to three pairs of endings. The values are those of the pair with the highest work of separation less the cost of its two cuts, which is the potential's less what the bare slabs gain in DFT. Band edges are those of the unstrained bulk crystals in HSE06, plus any spin–orbit shift from r²SCAN in VASP, lined up by the atoms' potentials in each slab's middle, and followed to the interface along any field there.", "check_against_measurements": {"summary": "The barriers were compared with published measurements on 249 pairs, whatever face was measured and with a pair's two barriers related by its measured gap, and were 0.45 eV off for electrons and 0.53 for holes (root mean square), with the largest misses on wide gaps. Their differences between two substrates under one metal beat predicting none, though for electrons only narrowly without the gaps of over 5 eV, but those between two metals on one substrate didn't: they were 0.44 eV off against 0.38, though 70% of those measured at 0.2 eV or more had the right sign. The works were compared with those of 62 pairs, mostly from liquid drops on ceramics or glass and then raised by 28% (the median by which the solid metals' calculated surface energies exceed their liquids' measured surface tensions), and were 0.76 J/m² too high on average, most of all on nitrides, SiC and diamond, and their differences were worse than predicting none (1.04 against 0.54 J/m²). The dipole is unchecked. Where two metals' barriers were calculated to differ by 0.65 eV or more, the measured difference was typically a third of that, so a ranking of metals is the calculation's, and may not hold in real contacts. The 25 electron barriers that were calculated at 0.6 eV or less, with 1.5 eV or more for holes, were 0.5 eV too low on average. About a fifth of the library was added after this comparison: most of its magnets, ordered alloys and semimetals, every crystal of over 24 atoms, and those with Pr, Nd or a noble gas. Eleven electron barriers with those metals, seven of them Cr's, were then 0.77 eV off, or 0.43 without Cr on BN, which was 2.2 eV too low. Three more were stopped unfinished.", "properties": {"electron barrier": {"bar": "missed, with an error in a change of substrate of 0.63 eV, against a bar of 0.40 and 1.31 for predicting no change", "least_change_taken_as_resolved": "0.65 eV"}, "hole barrier": {"bar": "missed, with an error in a change of substrate of 0.80 eV, against a bar of 0.40 and 1.71 for predicting no change", "least_change_taken_as_resolved": "0.8 eV"}}, "failed": {"a barrier's change between two metals on one substrate": "an error of 0.44 eV, against a bar of 0.40 and 0.38 for predicting no change", "work of separation": "an error in a change of 1.04 J/m², against a bar of 0.45 and 0.54 for predicting no change"}}, "known_limit": "Against measurements of liquid metals on crystals with a gap, this method's works of separation did worse than predicting no change. They are those of ideal, clean faces, and can be many times the measured ones, above all on diamond, SiC and nitrides. Our DFT code often warns that a k-mesh, which is shifted off Γ, lacks the crystal's symmetry. For 107 bulk crystals with that warning, the HSE06 gaps were within 0.1 eV of VASP's. Its effect on the slabs is untested.", "warnings": ["HSE06 can miss a magnet's gap by over 1 eV. It makes those of iron(III)'s and chromium(III)'s oxides too wide, and those of manganese(II)'s compounds too narrow.", "Nothing tests how far the two crystals would react in time, or whether this interface could be grown. Other faces, endings or oxygen contents can give very different values."], "substrate": {"formula": "MnS", "space_group": "Fm-3m", "lattice_lengths_A": [5.145, 5.145, 5.145], "face": "(100)", "cells_in_the_ending": 1, "outer_planes_before_relaxing": "Mn₂S₂, Mn₂S₂ at 2.6 Å", "on_the_relaxed_bare_face": "each element's outermost atom lies at a depth of 0.0 Å for S and 0.2 Å for Mn", "space_group_note": "The group is that without the spins. The cell was relaxed in a magnetic order of lower symmetry.", "hse06_gap_eV": 2.82, "r2scan_rvv10_gap_without_spin_orbit_coupling_eV": 1.64, "spin_orbit_coupling_included": false, "bare_ionisation_energy_eV": 5.33, "bare_electron_affinity_eV": 2.51}, "film": {"formula": "YMg", "space_group": "Pm-3m", "lattice_lengths_A": [3.802, 3.802, 3.802], "face": "(100)", "cells_in_the_ending": 1, "outer_planes_before_relaxing": "Y, Mg at 1.9 Å", "on_the_relaxed_bare_face": "each element's outermost atom lies at a depth of 0.0 Å for Y and 1.9 Å for Mg", "note": "The lattice lengths are the unstrained crystal's, and the bare levels the strained film's.", "bare_work_function_eV": 3.04}, "fit": "2 cells of YMg(100) on 1 of MnS(100), with [010] along [011], in 26.5 Å² and 44 atoms; the film is strained by −4.1% and −4.5% in the plane and +6.5% along its normal", "values": {"electron_barrier_eV": 1.01, "hole_barrier_eV": 1.81, "work_of_separation_J_per_m2": 1.94, "shortest_distance_across_A": 2.66, "interface_dipole_eV": -0.48}, "standard_errors": {}, "definitions": {"electron_barrier_eV": "The substrate's conduction edge less the Fermi level.", "hole_barrier_eV": "The Fermi level less the substrate's valence edge.", "work_of_separation_J_per_m2": "The energy to part the interface into two relaxed slabs, with the film still strained.", "shortest_distance_across_A": "The shortest distance between an atom of the substrate and one of the film.", "interface_dipole_eV": "How far joining raises the film's levels against the substrate's, from where a common vacuum level puts them."}, "search": ["the learned potential PET-MAD, with D3's dispersion, relaxed 32 placings of 2 pairs of endings, and has a work of separation of 1.74 J/m² for this one", "MnS ends, before relaxing and in one cell of its face, in Mn₂S₂, Mn₂S₂ at 2.6 Å", "YMg ends, before relaxing and in one cell of its face, in Y, Mg at 1.9 Å", "the potential has no spin, and was given Mg in place of Mn"], "other_endings": ["in the same DFT with YMg ending in Mg, Y at 1.9 Å, which ranks 0.89 J/m² behind: electron barrier 1.16 eV, hole barrier 1.66 eV, dipole −0.20 eV and work of separation 1.05 J/m², with a bare work function of 3.47 eV for YMg and Mg–S nearest across (its joined cell's furthest atom, of Mg, moved 0.13 Å)"], "bonding": "shortest distance across 2.66 Å (Y–S, the film's atom first); contacts within 1.17 times their covalent radii and 0.7 Å of both atoms' shortest: Y–S 7.6 per nm² at 2.66–2.67 Å", "magnetism": ["bulk MnS is antiferromagnetic, with 4.3 µB on Mn, which came lowest from 3 collinear starts in VASP's r²SCAN before it was relaxed, by 76 meV for each magnetic atom; longer and non-collinear orders weren't tried, and the real crystal's may differ", "in our DFT code's spheres, which differ from VASP's, its magnetic atoms nearest the interface have 4.2 µB on Mn, against 4.3 µB on Mn at the bare face; inside the slab they have 4.3 µB on Mn", "MnS's cells are counted as magnetic ones, and its slab's moments needn't cancel", "with spins started as in the bulk, the joined cell has −1.1 µB, and its parts 0.0"], "moments_of_the_structures_atoms_bohr_magnetons": [4.29, 0.03, -4.29, -0.03, 4.3, -0.01, -4.3, 0.01, 4.29, 0.0, -4.29, -0.0, 4.28, -0.0, -4.28, 0.0, 4.29, -0.0, -4.29, 0.0, 4.29, -0.0, -4.29, 0.0, 4.2, -0.03, -4.23, 0.02, -0.01, -0.15, -0.02, -0.09, -0.02, -0.15, 0.02, 0.11, -0.02, -0.15, -0.02, -0.08, -0.02, -0.13, -0.0, 0.1], "structure": {"cell_A": [[3.646, 0.0, 0.0], [0.0, 7.261, 0.0], [0.0, 0.0, 46.08]], "symbols": "Mn S Mn S Mn S Mn S Mn S Mn S Mn S Mn S Mn S Mn S Mn S Mn S Mn S Mn S Mg Y Mg Y Mg Y Mg Y Mg Y Mg Y Mg Y Mg Y", "substrate_atoms": 28, "positions_from_the_learned_potential_A": [[3.64, 3.57, 7.02], [1.82, 5.38, 6.83], [3.64, 7.2, 7.01], [1.82, 1.75, 6.83], [1.82, 5.38, 9.45], [3.65, 7.2, 9.53], [1.82, 1.75, 9.45], [3.65, 3.57, 9.53], [0.0, 7.2, 12.1], [1.82, 1.75, 12.1], [0.0, 3.57, 12.1], [1.82, 5.38, 12.1], [1.82, 1.77, 14.68], [0.0, 3.58, 14.68], [1.82, 5.4, 14.68], [0.0, 7.21, 14.68], [0.0, 3.6, 17.25], [1.82, 5.41, 17.25], [-0.0, 7.23, 17.25], [1.82, 1.78, 17.25], [1.82, 5.41, 19.79], [0.0, 7.23, 19.9], [1.82, 1.78, 19.79], [0.0, 3.6, 19.9], [3.65, 7.23, 22.5], [1.83, 1.79, 22.44], [3.65, 3.6, 22.5], [1.82, 5.42, 22.44], [0.0, 7.23, 39.25], [1.82, 1.78, 37.19], [0.0, 7.23, 35.16], [1.82, 1.78, 33.15], [3.65, 7.23, 31.13], [1.82, 1.78, 29.12], [3.64, 7.23, 27.1], [1.83, 1.79, 25.09], [0.0, 3.6, 39.25], [1.82, 5.41, 37.19], [0.0, 3.6, 35.16], [1.82, 5.41, 33.15], [3.65, 3.6, 31.13], [1.82, 5.41, 29.12], [3.64, 3.6, 27.1], [1.8, 5.42, 25.09]], "relaxed_positions_A": [[3.64, 3.57, 7.02], [1.82, 5.38, 6.83], [3.64, 7.2, 7.01], [1.82, 1.75, 6.83], [1.82, 5.38, 9.45], [3.65, 7.2, 9.53], [1.82, 1.75, 9.45], [3.65, 3.57, 9.53], [0.0, 7.2, 12.1], [1.82, 1.75, 12.1], [0.0, 3.57, 12.1], [1.82, 5.38, 12.1], [1.82, 1.77, 14.68], [0.0, 3.58, 14.68], [1.82, 5.4, 14.68], [0.0, 7.21, 14.68], [0.0, 3.6, 17.25], [1.82, 5.41, 17.25], [0.0, 7.23, 17.25], [1.82, 1.78, 17.25], [1.82, 5.42, 19.83], [0.0, 7.23, 19.86], [1.82, 1.79, 19.83], [0.0, 3.6, 19.87], [3.65, 7.25, 22.47], [1.82, 1.78, 22.41], [3.65, 3.61, 22.53], [1.82, 5.43, 22.4], [-0.0, 7.23, 39.19], [1.82, 1.78, 37.13], [-0.0, 7.23, 35.1], [1.82, 1.78, 33.09], [3.64, 7.23, 31.07], [1.82, 1.78, 29.05], [3.64, 7.23, 27.05], [1.83, 1.79, 25.07], [-0.0, 3.6, 39.19], [1.82, 5.41, 37.13], [-0.0, 3.6, 35.1], [1.82, 5.41, 33.09], [3.64, 3.6, 31.07], [1.82, 5.42, 29.05], [3.64, 3.6, 27.05], [1.81, 5.42, 25.07]], "largest_force_eV_per_A": 0.063}, "run_times": ["structure search with the learned potential PET-MAD and D3 (44 atoms): 71 s on 16 vCPUs (AMD EPYC).", "r²SCAN+rVV10 potentials and edges of a bulk crystal in our DFT code (4 atoms): 8 s on 16 vCPUs (AMD EPYC).", "HSE06 band edges of a bulk crystal in our DFT code (4 atoms): 10 s on 16 vCPUs (Intel Xeon).", "r²SCAN+rVV10 relaxation of a slab in our DFT code, 5 runs (16 to 44 atoms): 40 to 449 s each on 16 vCPUs (Intel Xeon).", "r²SCAN+rVV10 single point of a slab in our DFT code, 5 runs (16 to 44 atoms): 19 to 806 s each on 16 vCPUs (Intel Xeon)."]}